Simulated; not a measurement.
{"material": "Pnma PdSi(101) on F-43m GaAs(110)", "family": "metals on semiconductors and insulators", "design": {"substrate": "GaAs", "film": "PdSi", "fit": 1}, "method": "One abrupt interface between two stoichiometric slabs in vacuum, at 0 K, with the film strained to the substrate. Indices are on the axes of each space group's standard setting. Each crystal was relaxed beforehand in r²SCAN+rVV10 in VASP. The learned potential PET-MAD ranked its faces and endings, and with D3 chose the arrangement, and but for magnetic metals and some other magnets set the film's thinning and inner displacements and each slab's far face, which DFT holds as they are. r²SCAN+rVV10 in our DFT code (PAW, 480 eV, dipole correction) relaxed up to 6 Å on each side of the interface, and the same atoms of each slab alone, for up to three pairs of endings. The values are those of the pair with the highest work of separation less the cost of its two cuts, which is the potential's less what the bare slabs gain in DFT. Band edges are those of the unstrained bulk crystals in HSE06, plus any spin–orbit shift from r²SCAN in VASP, lined up by the atoms' potentials in each slab's middle, and followed to the interface along any field there.", "check_against_measurements": {"summary": "The barriers were compared with published measurements on 249 pairs, whatever face was measured and with a pair's two barriers related by its measured gap, and were 0.45 eV off for electrons and 0.53 for holes (root mean square), with the largest misses on wide gaps. Their differences between two substrates under one metal beat predicting none, though for electrons only narrowly without the gaps of over 5 eV, but those between two metals on one substrate didn't: they were 0.44 eV off against 0.38, though 70% of those measured at 0.2 eV or more had the right sign. The works were compared with those of 62 pairs, mostly from liquid drops on ceramics or glass and then raised by 28% (the median by which the solid metals' calculated surface energies exceed their liquids' measured surface tensions), and were 0.76 J/m² too high on average, most of all on nitrides, SiC and diamond, and their differences were worse than predicting none (1.04 against 0.54 J/m²). The dipole is unchecked. Where two metals' barriers were calculated to differ by 0.65 eV or more, the measured difference was typically a third of that, so a ranking of metals is the calculation's, and may not hold in real contacts. The 25 electron barriers that were calculated at 0.6 eV or less, with 1.5 eV or more for holes, were 0.5 eV too low on average. About a fifth of the library was added after this comparison: most of its magnets, ordered alloys and semimetals, every crystal of over 24 atoms, and those with Pr, Nd or a noble gas. Eleven electron barriers with those metals, seven of them Cr's, were then 0.77 eV off, or 0.43 without Cr on BN, which was 2.2 eV too low. Three more were stopped unfinished.", "properties": {"electron barrier": {"bar": "missed, with an error in a change of substrate of 0.63 eV, against a bar of 0.40 and 1.31 for predicting no change", "least_change_taken_as_resolved": "0.65 eV"}, "hole barrier": {"bar": "missed, with an error in a change of substrate of 0.80 eV, against a bar of 0.40 and 1.71 for predicting no change", "least_change_taken_as_resolved": "0.8 eV"}}, "failed": {"a barrier's change between two metals on one substrate": "an error of 0.44 eV, against a bar of 0.40 and 0.38 for predicting no change", "work of separation": "an error in a change of 1.04 J/m², against a bar of 0.45 and 0.54 for predicting no change"}}, "known_limit": "Against measurements of liquid metals on crystals with a gap, this method's works of separation did worse than predicting no change. They are those of ideal, clean faces, and can be many times the measured ones, above all on diamond, SiC and nitrides. Our DFT code often warns that a k-mesh, which is shifted off Γ, lacks the crystal's symmetry. For 107 bulk crystals with that warning, the HSE06 gaps were within 0.1 eV of VASP's. Its effect on the slabs is untested.", "warnings": ["Nothing tests how far the two crystals would react in time, or whether this interface could be grown. Other faces, endings or oxygen contents can give very different values."], "substrate": {"formula": "GaAs", "space_group": "F-43m", "lattice_lengths_A": [5.65, 5.65, 5.65], "face": "(110)", "cells_in_the_ending": 1, "outer_planes_before_relaxing": "GaAs, GaAs at 2.0 Å", "on_the_relaxed_bare_face": "each element's outermost atom lies at a depth of 0.0 Å for As and 0.7 Å for Ga", "hse06_gap_eV": 1.31, "r2scan_rvv10_gap_without_spin_orbit_coupling_eV": 1.02, "spin_orbit_coupling_included": true, "bare_ionisation_energy_eV": 5.17, "bare_electron_affinity_eV": 3.86}, "film": {"formula": "PdSi", "space_group": "Pnma", "lattice_lengths_A": [5.599, 3.411, 6.148], "face": "(101)", "cells_in_the_ending": 1, "outer_planes_before_relaxing": "Pd₂Si, Si at 0.9 Å, Si at 1.7 Å, Pd₂Si at 2.5 Å", "on_the_relaxed_bare_face": "each element's outermost atom lies at a depth of 0.0 Å for Pd and 0.1 Å for Si", "note": "The lattice lengths are the unstrained crystal's, and the bare levels the strained film's.", "bare_work_function_eV": 4.82}, "fit": "4 cells of PdSi(101) on 5 of GaAs(110), with [010] along [1-1-2], in 112.9 Å² and 216 atoms; the film is strained by +3.7% and −4.0% in the plane and +0.1% along its normal", "values": {"electron_barrier_eV": 0.91, "hole_barrier_eV": 0.4, "work_of_separation_J_per_m2": 1.19, "shortest_distance_across_A": 2.47, "interface_dipole_eV": 0.05}, "standard_errors": {}, "definitions": {"electron_barrier_eV": "The substrate's conduction edge less the Fermi level.", "hole_barrier_eV": "The Fermi level less the substrate's valence edge.", "work_of_separation_J_per_m2": "The energy to part the interface into two relaxed slabs, with the film still strained.", "shortest_distance_across_A": "The shortest distance between an atom of the substrate and one of the film.", "interface_dipole_eV": "How far joining raises the film's levels against the substrate's, from where a common vacuum level puts them."}, "search": ["the learned potential PET-MAD, with D3's dispersion, relaxed 32 placings, and has a work of separation of 1.24 J/m² for this one", "GaAs ends, before relaxing and in one cell of its face, in GaAs, GaAs at 2.0 Å", "PdSi ends, before relaxing and in one cell of its face, in Pd₂Si, Si at 0.9 Å, Si at 1.7 Å, Pd₂Si at 2.5 Å"], "other_endings": [], "bonding": "shortest distance across 2.47 Å (Pd–As, the film's atom first); contacts within 1.17 times their covalent radii and 0.7 Å of both atoms' shortest: Pd–As 4.4 per nm² at 2.47–2.73 Å, Pd–Ga 5.3 per nm² at 2.48–2.93 Å, Si–As 0.9 per nm² at 2.57 Å, Si–Ga 0.9 per nm² at 2.67 Å", "structure": {"cell_A": [[3.995, 5.65, 0.0], [-11.985, 11.299, 0.0], [0.0, 0.0, 48.0]], "symbols": "Ga As Ga As Ga As Ga As Ga As Ga As Ga As Ga As Ga As Ga As Ga As Ga As Ga As Ga As Ga As Ga As Ga As Ga As Ga As Ga As Ga As Ga As Ga As Ga As Ga As Ga As Ga As Ga As Ga As Ga As Ga As Ga As Ga As Ga As Ga As Ga As Ga As Ga As Ga As Ga As Ga As Ga As Ga As Ga As Ga As Ga As Ga As Ga As Ga As Ga As Ga As Ga As Ga As Ga As Ga As Ga As Ga As Ga As Ga As Ga As Pd Pd Si Si Si Si Pd Pd Pd Pd Si Si Si Si Pd Pd Pd Pd Si Si Si Si Pd Pd Pd Pd Si Si Si Si Pd Pd Pd Pd Si Si Si Si Pd Pd Pd Pd Si Si Si Si Pd Pd Pd Pd Si Si Si Si Pd Pd Pd Pd Si Si Si Si Pd Pd Pd Pd Si Si Si Si Pd Pd Pd Pd Si Si Si Si Pd Pd Pd Pd Si Si Si Si Pd Pd Pd Pd Si Si Si Si Pd Pd", "substrate_atoms": 120, "positions_from_the_learned_potential_A": [[-6.0, 13.72, 7.18], [-8.0, 12.53, 6.51], [-7.99, 11.31, 8.67], [-9.99, 9.9, 8.77], [-5.99, 14.11, 10.77], [-7.99, 12.69, 10.73], [-7.99, 11.3, 12.75], [-9.99, 9.89, 12.75], [-5.99, 14.12, 14.74], [-7.99, 12.71, 14.74], [-7.99, 11.3, 16.74], [-9.99, 9.89, 16.74], [-5.99, 14.12, 18.74], [-7.99, 12.71, 18.74], [-7.99, 11.3, 20.74], [-9.99, 9.89, 20.74], [-5.99, 14.12, 22.73], [-7.99, 12.71, 22.73], [-8.03, 11.26, 24.71], [-10.03, 9.85, 24.74], [-6.05, 13.95, 26.64], [-8.05, 12.58, 26.77], [-8.03, 11.02, 28.66], [-9.96, 9.5, 28.72], [-2.0, 8.07, 7.18], [-4.0, 6.88, 6.51], [-4.0, 5.66, 8.67], [-2.0, 9.9, 8.77], [-2.0, 8.46, 10.77], [-4.0, 7.04, 10.73], [-3.99, 5.65, 12.75], [-2.0, 9.89, 12.75], [-2.0, 8.47, 14.74], [-3.99, 7.06, 14.74], [-3.99, 5.65, 16.74], [-2.0, 9.89, 16.74], [-2.0, 8.47, 18.74], [-3.99, 7.06, 18.74], [-3.99, 5.65, 20.74], [-2.0, 9.89, 20.74], [-2.0, 8.47, 22.73], [-3.99, 7.06, 22.73], [-3.96, 5.68, 24.73], [-1.95, 9.92, 24.72], [-1.95, 8.56, 26.75], [-3.98, 7.24, 26.65], [-3.91, 5.88, 28.62], [-1.96, 10.18, 28.58], [-6.0, 8.07, 7.18], [-4.0, 12.53, 6.51], [-4.0, 11.31, 8.67], [-6.0, 9.9, 8.77], [-5.99, 8.46, 10.77], [-4.0, 12.69, 10.73], [-3.99, 11.3, 12.75], [-5.99, 9.89, 12.75], [-5.99, 8.47, 14.74], [-3.99, 12.71, 14.74], [-3.99, 11.3, 16.74], [-5.99, 9.89, 16.74], [-5.99, 8.47, 18.74], [-3.99, 12.71, 18.74], [-3.99, 11.3, 20.74], [-5.99, 9.89, 20.74], [-5.99, 8.47, 22.73], [-3.99, 12.71, 22.73], [-3.95, 11.3, 24.74], [-5.99, 9.93, 24.72], [-6.04, 8.55, 26.72], [-3.98, 12.72, 26.74], [-4.03, 11.59, 28.94], [-5.77, 9.78, 28.91], [-9.99, 13.72, 7.18], [-0.01, 1.23, 6.51], [-0.0, 0.01, 8.67], [1.99, 4.25, 8.77], [-9.99, 14.11, 10.77], [-0.0, 1.39, 10.73], [3.99, 5.65, 12.75], [2.0, 4.24, 12.75], [2.0, 2.82, 14.74], [-0.0, 1.41, 14.74], [0.0, 0.0, 16.74], [2.0, 4.24, 16.74], [2.0, 2.82, 18.74], [0.0, 1.41, 18.74], [3.99, 5.65, 20.74], [2.0, 4.24, 20.74], [2.0, 2.82, 22.73], [-0.0, 1.41, 22.73], [3.96, 5.63, 24.72], [1.98, 4.21, 24.74], [-10.01, 14.05, 26.71], [-0.01, 1.36, 26.73], [-7.97, 16.77, 28.63], [1.99, 4.11, 28.68], [-2.0, 2.42, 7.18], [-0.01, 6.88, 6.51], [-0.0, 5.66, 8.67], [-2.0, 4.25, 8.77], [-2.0, 2.81, 10.77], [-0.0, 7.04, 10.73], [0.0, 5.65, 12.75], [-2.0, 4.24, 12.75], [-2.0, 2.82, 14.74], [-0.0, 7.06, 14.74], [-0.0, 5.65, 16.74], [-2.0, 4.24, 16.74], [-2.0, 2.82, 18.74], [0.0, 7.06, 18.74], [0.0, 5.65, 20.74], [-2.0, 4.24, 20.74], [-2.0, 2.82, 22.73], [-0.0, 7.06, 22.73], [0.0, 5.66, 24.74], [-1.98, 4.24, 24.73], [-2.0, 2.82, 26.73], [0.01, 7.1, 26.73], [0.06, 5.63, 28.67], [-1.99, 4.35, 28.62], [-2.97, 10.37, 41.48], [-7.45, 11.06, 41.49], [-0.88, 9.2, 41.41], [-5.04, 11.51, 40.84], [-4.29, 9.18, 39.94], [-1.39, 7.31, 39.36], [-1.78, 9.64, 39.03], [-6.3, 10.32, 38.99], [0.26, 8.46, 37.47], [-4.23, 9.13, 37.47], [-4.68, 11.47, 37.22], [-1.8, 9.6, 36.64], [-1.1, 7.28, 35.78], [-5.24, 9.62, 35.15], [-5.64, 11.99, 34.93], [-3.19, 8.43, 34.91], [-3.54, 10.9, 33.36], [-1.14, 7.22, 33.39], [-1.56, 9.54, 33.14], [-5.58, 11.98, 32.5], [-4.98, 9.57, 31.73], [-2.05, 7.59, 30.98], [-2.62, 9.88, 30.96], [-6.93, 10.82, 30.92], [-4.97, 7.55, 41.48], [-5.46, 13.88, 41.49], [-2.88, 6.38, 41.41], [-7.03, 8.68, 40.84], [-6.29, 6.36, 39.94], [-3.39, 4.48, 39.36], [-3.78, 6.81, 39.03], [-4.31, 13.14, 38.99], [-1.74, 5.64, 37.47], [-6.22, 6.3, 37.47], [-6.68, 8.64, 37.22], [-3.8, 6.78, 36.64], [-3.09, 4.45, 35.78], [-7.21, 6.82, 35.23], [-7.68, 9.15, 34.91], [-5.14, 5.6, 34.94], [-5.7, 7.88, 33.34], [-3.11, 4.43, 33.4], [-3.57, 6.75, 33.07], [-7.75, 9.06, 32.4], [-6.98, 6.78, 31.36], [-4.22, 4.87, 31.09], [-4.43, 7.28, 30.83], [-5.15, 13.51, 30.71], [0.02, 0.48, 41.48], [-0.46, 6.82, 41.49], [-9.87, 10.61, 41.41], [1.96, 7.27, 40.84], [2.7, 4.95, 39.94], [-6.38, 14.37, 39.36], [-10.77, 11.05, 39.03], [0.69, 6.08, 38.99], [-8.73, 9.87, 37.47], [2.76, 4.89, 37.47], [2.31, 7.23, 37.22], [-10.79, 11.01, 36.64], [-6.09, 14.34, 35.78], [1.79, 5.4, 35.2], [1.32, 7.75, 34.98], [-8.15, 15.46, 34.92], [-0.58, 0.93, 33.49], [-6.12, 14.29, 33.33], [-10.48, 11.0, 33.11], [1.38, 7.67, 32.6], [2.18, 5.46, 31.52], [-7.17, 14.89, 31.04], [-11.42, 11.69, 31.0], [0.06, 6.6, 30.95], [2.02, 3.31, 41.48], [-2.46, 3.99, 41.49], [-7.87, 13.44, 41.41], [-0.04, 4.45, 40.84], [0.7, 2.12, 39.94], [-8.38, 11.55, 39.36], [-8.78, 13.88, 39.03], [-1.31, 3.26, 38.99], [-6.73, 12.7, 37.47], [0.77, 2.06, 37.47], [0.31, 4.4, 37.22], [-8.79, 13.84, 36.64], [-8.09, 11.52, 35.78], [-0.19, 2.61, 35.22], [-0.67, 4.93, 34.94], [-10.12, 12.67, 34.94], [1.36, 3.76, 33.4], [-8.04, 11.47, 33.37], [-8.59, 13.8, 33.07], [-0.71, 4.88, 32.44], [-0.03, 2.63, 31.56], [-9.0, 12.04, 31.08], [-9.59, 14.33, 30.91], [-2.19, 3.64, 30.95]], "relaxed_positions_A": [[-6.0, 13.72, 7.18], [-8.0, 12.53, 6.51], [-7.99, 11.31, 8.67], [-9.99, 9.9, 8.77], [-5.99, 14.11, 10.77], [-7.99, 12.69, 10.73], [-7.99, 11.3, 12.75], [-9.99, 9.89, 12.75], [-5.99, 14.12, 14.74], [-7.99, 12.71, 14.74], [-7.99, 11.3, 16.74], [-9.99, 9.89, 16.74], [-5.99, 14.12, 18.74], [-7.99, 12.71, 18.74], [-7.99, 11.3, 20.74], [-9.99, 9.89, 20.74], [-5.99, 14.12, 22.73], [-7.99, 12.71, 22.73], [-8.03, 11.24, 24.7], [-10.03, 9.83, 24.74], [-6.05, 13.93, 26.64], [-8.03, 12.52, 26.76], [-8.06, 10.99, 28.71], [-10.03, 9.53, 28.7], [-2.0, 8.07, 7.18], [-4.0, 6.88, 6.51], [-4.0, 5.66, 8.67], [-2.0, 9.9, 8.77], [-2.0, 8.46, 10.77], [-4.0, 7.04, 10.73], [-3.99, 5.65, 12.75], [-2.0, 9.89, 12.75], [-2.0, 8.47, 14.74], [-3.99, 7.06, 14.74], [-3.99, 5.65, 16.74], [-2.0, 9.89, 16.74], [-2.0, 8.47, 18.74], [-3.99, 7.06, 18.74], [-3.99, 5.65, 20.74], [-2.0, 9.89, 20.74], [-2.0, 8.47, 22.73], [-3.99, 7.06, 22.73], [-3.96, 5.68, 24.73], [-1.95, 9.91, 24.72], [-1.95, 8.53, 26.73], [-4.0, 7.23, 26.64], [-3.89, 5.85, 28.61], [-1.96, 10.2, 28.52], [-6.0, 8.07, 7.18], [-4.0, 12.53, 6.51], [-4.0, 11.31, 8.67], [-6.0, 9.9, 8.77], [-5.99, 8.46, 10.77], [-4.0, 12.69, 10.73], [-3.99, 11.3, 12.75], [-5.99, 9.89, 12.75], [-5.99, 8.47, 14.74], [-3.99, 12.71, 14.74], [-3.99, 11.3, 16.74], [-5.99, 9.89, 16.74], [-5.99, 8.47, 18.74], [-3.99, 12.71, 18.74], [-3.99, 11.3, 20.74], [-5.99, 9.89, 20.74], [-5.99, 8.47, 22.73], [-3.99, 12.71, 22.73], [-3.96, 11.28, 24.74], [-6.0, 9.9, 24.74], [-6.07, 8.51, 26.75], [-4.0, 12.66, 26.77], [-4.06, 11.55, 29.01], [-5.66, 9.6, 29.05], [-9.99, 13.72, 7.18], [-0.01, 1.23, 6.51], [-0.0, 0.01, 8.67], [1.99, 4.25, 8.77], [-9.99, 14.11, 10.77], [-0.0, 1.39, 10.73], [3.99, 5.65, 12.75], [2.0, 4.24, 12.75], [2.0, 2.82, 14.74], [0.0, 1.41, 14.74], [0.0, 0.0, 16.74], [2.0, 4.24, 16.74], [2.0, 2.82, 18.74], [0.0, 1.41, 18.74], [3.99, 5.65, 20.74], [2.0, 4.24, 20.74], [2.0, 2.82, 22.73], [0.0, 1.41, 22.73], [3.96, 5.62, 24.72], [1.98, 4.19, 24.75], [-10.0, 14.0, 26.71], [-0.02, 1.34, 26.72], [-8.06, 16.83, 28.69], [1.96, 4.09, 28.65], [-2.0, 2.42, 7.18], [-0.01, 6.88, 6.51], [-0.0, 5.66, 8.67], [-2.0, 4.25, 8.77], [-2.0, 2.81, 10.77], [-0.0, 7.04, 10.73], [0.0, 5.65, 12.75], [-2.0, 4.24, 12.75], [-2.0, 2.82, 14.74], [0.0, 7.06, 14.74], [0.0, 5.65, 16.74], [-2.0, 4.24, 16.74], [-2.0, 2.82, 18.74], [0.0, 7.06, 18.74], [0.0, 5.65, 20.74], [-2.0, 4.24, 20.74], [-2.0, 2.82, 22.73], [0.0, 7.06, 22.73], [0.01, 5.65, 24.74], [-1.99, 4.24, 24.73], [-2.0, 2.79, 26.71], [0.01, 7.07, 26.72], [0.06, 5.64, 28.71], [-1.98, 4.33, 28.58], [-2.98, 10.44, 41.5], [-7.46, 11.12, 41.5], [-0.89, 9.27, 41.43], [-5.05, 11.58, 40.86], [-4.3, 9.25, 39.95], [-1.4, 7.38, 39.37], [-1.79, 9.71, 39.04], [-6.32, 10.39, 39.0], [0.25, 8.53, 37.49], [-4.24, 9.19, 37.49], [-4.69, 11.53, 37.23], [-1.81, 9.67, 36.65], [-1.11, 7.35, 35.8], [-5.24, 9.68, 35.11], [-5.68, 12.03, 34.96], [-3.18, 8.51, 34.91], [-3.56, 10.94, 33.36], [-1.14, 7.28, 33.39], [-1.57, 9.61, 33.16], [-5.65, 12.06, 32.53], [-4.94, 9.62, 31.76], [-2.03, 7.62, 30.94], [-2.57, 9.93, 30.94], [-6.9, 10.86, 30.89], [-4.98, 7.61, 41.5], [-5.47, 13.95, 41.5], [-2.89, 6.44, 41.43], [-7.04, 8.75, 40.86], [-6.3, 6.43, 39.95], [-3.4, 4.55, 39.37], [-3.79, 6.88, 39.04], [-4.32, 13.21, 39.0], [-1.75, 5.7, 37.49], [-6.23, 6.37, 37.49], [-6.69, 8.71, 37.23], [-3.81, 6.84, 36.65], [-3.1, 4.52, 35.8], [-7.22, 6.89, 35.21], [-7.67, 9.22, 34.92], [-5.14, 5.67, 34.93], [-5.71, 7.92, 33.3], [-3.12, 4.49, 33.4], [-3.57, 6.82, 33.07], [-7.78, 9.11, 32.39], [-6.99, 6.81, 31.37], [-4.21, 4.93, 31.09], [-4.42, 7.36, 30.76], [-5.18, 13.53, 30.7], [0.01, 0.55, 41.5], [-0.47, 6.89, 41.5], [-9.88, 10.68, 41.43], [1.94, 7.34, 40.86], [2.69, 5.01, 39.95], [-6.39, 14.44, 39.37], [-10.78, 11.12, 39.04], [0.68, 6.15, 39.0], [-8.74, 9.94, 37.49], [2.75, 4.96, 37.49], [2.3, 7.3, 37.23], [-10.8, 11.08, 36.65], [-6.1, 14.41, 35.8], [1.79, 5.48, 35.21], [1.34, 7.83, 34.99], [-8.14, 15.52, 34.94], [-0.63, 0.94, 33.47], [-6.13, 14.36, 33.35], [-10.51, 11.05, 33.13], [1.38, 7.75, 32.61], [2.26, 5.54, 31.34], [-7.18, 14.94, 30.99], [-11.36, 11.77, 31.0], [0.09, 6.64, 30.98], [2.01, 3.38, 41.5], [-2.47, 4.06, 41.5], [-7.88, 13.51, 41.43], [-0.05, 4.51, 40.86], [0.69, 2.19, 39.95], [-8.39, 11.61, 39.37], [-8.79, 13.94, 39.04], [-1.32, 3.32, 39.0], [-6.74, 12.77, 37.49], [0.76, 2.13, 37.49], [0.3, 4.47, 37.23], [-8.8, 13.91, 36.65], [-8.1, 11.58, 35.8], [-0.18, 2.66, 35.17], [-0.67, 4.99, 34.96], [-10.12, 12.74, 34.94], [1.39, 3.87, 33.39], [-8.08, 11.5, 33.37], [-8.59, 13.85, 33.1], [-0.69, 4.95, 32.51], [0.01, 2.68, 31.63], [-8.95, 12.08, 31.08], [-9.6, 14.35, 30.9], [-2.11, 3.74, 30.97]], "largest_force_eV_per_A": 0.042}, "run_times": ["structure search with the learned potential PET-MAD and D3 (216 atoms): 319 s on 16 vCPUs (AMD EPYC).", "r²SCAN+rVV10 potentials and edges of a bulk crystal in our DFT code (2 atoms): 9 s on 16 vCPUs (Intel Xeon).", "HSE06 band edges of a bulk crystal in our DFT code (2 atoms): 11 s on 16 vCPUs (Intel Xeon).", "r²SCAN+rVV10 relaxation of a slab in our DFT code, 3 runs (96 to 216 atoms): 106 to 1,372 s each on 16 vCPUs (Intel Xeon).", "r²SCAN+rVV10 single point of a slab in our DFT code (216 atoms): 341 s on 60 vCPUs (AMD EPYC).", "r²SCAN+rVV10 single point of a slab in our DFT code, 2 runs (96 to 120 atoms): 93 to 244 s each on 16 vCPUs (AMD EPYC, Intel Xeon)."]}